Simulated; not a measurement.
{"material": "P6₃/mmc Ti₃AlC₂(0001) on P2₁/m ZrSe₃(001)", "family": "metals on semiconductors and insulators", "design": {"substrate": "ZrSe3", "film": "Ti3AlC2", "fit": 1}, "method": "One abrupt interface between two stoichiometric slabs in vacuum, at 0 K, with the film strained to the substrate. Indices are on the axes of each space group's standard setting. Each crystal was relaxed beforehand in r²SCAN+rVV10 in VASP. The learned potential PET-MAD ranked its faces and endings, and with D3 chose the arrangement, and but for magnetic metals and some other magnets set the film's thinning and inner displacements and each slab's far face, which DFT holds as they are. r²SCAN+rVV10 in our DFT code (PAW, 480 eV, dipole correction) relaxed up to 6 Å on each side of the interface, and the same atoms of each slab alone, for up to three pairs of endings. The values are those of the pair with the highest work of separation less the cost of its two cuts, which is the potential's less what the bare slabs gain in DFT. Band edges are those of the unstrained bulk crystals in HSE06, plus any spin–orbit shift from r²SCAN in VASP, lined up by the atoms' potentials in each slab's middle, and followed to the interface along any field there.", "check_against_measurements": {"summary": "The barriers were compared with published measurements on 249 pairs, whatever face was measured and with a pair's two barriers related by its measured gap, and were 0.45 eV off for electrons and 0.53 for holes (root mean square), with the largest misses on wide gaps. Their differences between two substrates under one metal beat predicting none, though for electrons only narrowly without the gaps of over 5 eV, but those between two metals on one substrate didn't: they were 0.44 eV off against 0.38, though 70% of those measured at 0.2 eV or more had the right sign. The works were compared with those of 62 pairs, mostly from liquid drops on ceramics or glass and then raised by 28% (the median by which the solid metals' calculated surface energies exceed their liquids' measured surface tensions), and were 0.76 J/m² too high on average, most of all on nitrides, SiC and diamond, and their differences were worse than predicting none (1.04 against 0.54 J/m²). The dipole is unchecked. Where two metals' barriers were calculated to differ by 0.65 eV or more, the measured difference was typically a third of that, so a ranking of metals is the calculation's, and may not hold in real contacts. The 25 electron barriers that were calculated at 0.6 eV or less, with 1.5 eV or more for holes, were 0.5 eV too low on average. About a fifth of the library was added after this comparison: most of its magnets, ordered alloys and semimetals, every crystal of over 24 atoms, and those with Pr, Nd or a noble gas. Eleven electron barriers with those metals, seven of them Cr's, were then 0.77 eV off, or 0.43 without Cr on BN, which was 2.2 eV too low. Three more were stopped unfinished.", "properties": {"electron barrier": {"bar": "missed, with an error in a change of substrate of 0.63 eV, against a bar of 0.40 and 1.31 for predicting no change", "least_change_taken_as_resolved": "0.65 eV"}, "hole barrier": {"bar": "missed, with an error in a change of substrate of 0.80 eV, against a bar of 0.40 and 1.71 for predicting no change", "least_change_taken_as_resolved": "0.8 eV"}}, "failed": {"a barrier's change between two metals on one substrate": "an error of 0.44 eV, against a bar of 0.40 and 0.38 for predicting no change", "work of separation": "an error in a change of 1.04 J/m², against a bar of 0.45 and 0.54 for predicting no change"}}, "known_limit": "Against measurements of liquid metals on crystals with a gap, this method's works of separation did worse than predicting no change. They are those of ideal, clean faces, and can be many times the measured ones, above all on diamond, SiC and nitrides.", "warnings": ["Nothing tests how far the two crystals would react in time, or whether this interface could be grown. Other faces, endings or oxygen contents can give very different values."], "caution": "Some of these results are doubtful; see the notes after them.", "substrate": {"formula": "ZrSe3", "space_group": "P2_1/m", "lattice_lengths_A": [5.418, 3.761, 9.544], "face": "(001)", "cells_in_the_ending": 1, "outer_planes_before_relaxing": "Se₂, Zr at 1.7 Å, Se at 2.6 Å", "on_the_relaxed_bare_face": "each element's outermost atom lies at a depth of 0.0 Å for Se and 1.6 Å for Zr", "hse06_gap_eV": 0.95, "r2scan_rvv10_gap_without_spin_orbit_coupling_eV": 0.56, "spin_orbit_coupling_included": true, "bare_ionisation_energy_eV": 5.71, "bare_electron_affinity_eV": 4.76}, "film": {"formula": "Ti3AlC2", "space_group": "P6_3/mmc", "lattice_lengths_A": [3.067, 3.067, 18.604], "face": "(0001)", "cells_in_the_ending": 1, "outer_planes_before_relaxing": "Ti, C at 1.1 Å, Ti at 2.4 Å", "on_the_relaxed_bare_face": "each element's outermost atom lies at a depth of 0.0 Å for Ti, 1.0 Å for C and 7.0 Å for Al", "note": "The lattice lengths are the unstrained crystal's, and the bare levels the strained film's.", "bare_work_function_eV": 4.8}, "fit": "10 cells of Ti₃AlC₂(0001) on 4 of ZrSe₃(001), with [1-100] along [100], in 81.5 Å² and 216 atoms; the film is strained by +2.0% and −1.9% in the plane and +0.1% along its normal", "values": {"electron_barrier_eV": -0.01, "hole_barrier_eV": 0.96, "work_of_separation_J_per_m2": 3.27, "shortest_distance_across_A": 2.42, "interface_dipole_eV": 0.06}, "standard_errors": {"electron_barrier_eV": 0.2, "hole_barrier_eV": 0.2, "interface_dipole_eV": 0.2}, "definitions": {"electron_barrier_eV": "The substrate's conduction edge less the Fermi level.", "hole_barrier_eV": "The Fermi level less the substrate's valence edge.", "work_of_separation_J_per_m2": "The energy to part the interface into two relaxed slabs, with the film still strained.", "shortest_distance_across_A": "The shortest distance between an atom of the substrate and one of the film.", "interface_dipole_eV": "How far joining raises the film's levels against the substrate's, from where a common vacuum level puts them.", "standard_errors": "Rough allowances for tied endings, a field in a slab, charge in r²SCAN's bands or a semimetal's gap on the k-mesh. They aren't statistical, and leave out the method's own error."}, "search": ["the learned potential PET-MAD, with D3's dispersion, relaxed 32 placings of 2 pairs of endings, and has a work of separation of 3.72 J/m² for this one", "ZrSe₃ ends, before relaxing and in one cell of its face, in Se₂, Zr at 1.7 Å, Se at 2.6 Å", "Ti₃AlC₂ ends, before relaxing and in one cell of its face, in Ti, C at 1.1 Å, Ti at 2.4 Å"], "other_endings": [], "bonding": "shortest distance across 2.42 Å (Ti–Se, the film's atom first); contacts within 1.17 times their covalent radii and 0.7 Å of both atoms' shortest: Ti–Se 29.4 per nm² at 2.42–2.93 Å", "structure": {"cell_A": [[0.0, 5.418, 0.0], [-15.044, 0.0, 0.0], [0.0, 0.0, 57.6]], "symbols": "Se Se Zr Se Se Zr Se Se Se Se Zr Se Se Zr Se Se Se Se Zr Se Se Zr Se Se Se Se Zr Se Se Zr Se Se Se Se Zr Se Se Zr Se Se Se Se Zr Se Se Zr Se Se Se Se Zr Se Se Zr Se Se Se Se Zr Se Se Zr Se Se Se Se Zr Se Se Zr Se Se Se Se Zr Se Se Zr Se Se Se Se Zr Se Se Zr Se Se Se Se Zr Se Se Zr Se Se Al Ti C Ti C Ti Al Ti C Ti C Ti Al Ti C Ti C Ti Al Ti C Ti C Ti Al Ti C Ti C Ti Al Ti C Ti C Ti Al Ti C Ti C Ti Al Ti C Ti C Ti Al Ti C Ti C Ti Al Ti C Ti C Ti Al Ti C Ti C Ti Al Ti C Ti C Ti Al Ti C Ti C Ti Al Ti C Ti C Ti Al Ti C Ti C Ti Al Ti C Ti C Ti Al Ti C Ti C Ti Al Ti C Ti C Ti Al Ti C Ti C Ti Al Ti C Ti C Ti", "substrate_atoms": 96, "positions_from_the_learned_potential_A": [[-10.34, 5.23, 7.03], [-10.35, 2.16, 7.06], [-8.47, 0.98, 8.68], [-8.46, 3.69, 9.67], [-10.34, 0.98, 10.66], [-10.34, 3.69, 11.65], [-8.46, 2.49, 13.25], [-8.46, 4.84, 13.31], [-10.34, 1.06, 16.49], [-10.34, 3.41, 16.55], [-8.46, 2.21, 18.15], [-8.46, 4.92, 19.12], [-10.34, 2.21, 20.14], [-10.34, 4.92, 21.11], [-8.46, 3.72, 22.72], [-8.46, 0.66, 22.77], [-10.34, 2.29, 25.95], [-10.34, 4.64, 26.01], [-8.46, 3.45, 27.61], [-8.36, 0.75, 28.6], [-10.34, 3.46, 29.57], [-10.25, 0.75, 30.43], [-9.88, 4.62, 32.5], [-8.46, 1.91, 32.23], [-6.58, 5.23, 7.03], [-6.59, 2.16, 7.06], [-4.7, 0.98, 8.68], [-4.7, 3.69, 9.67], [-6.58, 0.98, 10.66], [-6.58, 3.69, 11.65], [-4.7, 2.49, 13.25], [-4.7, 4.84, 13.31], [-6.58, 1.06, 16.49], [-6.58, 3.41, 16.55], [-4.7, 2.21, 18.15], [-4.7, 4.92, 19.12], [-6.58, 2.21, 20.14], [-6.58, 4.92, 21.11], [-4.7, 3.72, 22.72], [-4.7, 0.66, 22.77], [-6.58, 2.29, 25.95], [-6.58, 4.64, 26.01], [-4.7, 3.45, 27.61], [-4.74, 0.74, 28.63], [-6.61, 3.44, 29.67], [-6.55, 0.65, 30.63], [-4.33, 4.88, 32.27], [-5.51, 2.19, 32.5], [-2.82, 5.23, 7.03], [-2.83, 2.16, 7.06], [-0.94, 0.98, 8.68], [-0.94, 3.69, 9.67], [-2.82, 0.98, 10.66], [-2.82, 3.69, 11.65], [-0.94, 2.49, 13.25], [-0.94, 4.84, 13.31], [-2.82, 1.06, 16.49], [-2.82, 3.41, 16.55], [-0.94, 2.21, 18.15], [-0.94, 4.92, 19.12], [-2.82, 2.21, 20.14], [-2.82, 4.92, 21.11], [-0.94, 3.72, 22.72], [-0.94, 0.66, 22.77], [-2.82, 2.29, 25.95], [-2.82, 4.64, 26.01], [-0.94, 3.45, 27.61], [-0.84, 0.73, 28.65], [-2.83, 3.41, 29.57], [-2.79, 0.71, 30.43], [-0.92, 4.96, 32.21], [-2.28, 2.21, 32.52], [-14.1, 5.23, 7.03], [-14.11, 2.16, 7.06], [-12.23, 0.98, 8.68], [-12.22, 3.69, 9.67], [-14.11, 0.98, 10.66], [-14.1, 3.69, 11.65], [-12.22, 2.49, 13.25], [-12.22, 4.84, 13.31], [-14.1, 1.06, 16.49], [-14.1, 3.41, 16.55], [-12.22, 2.21, 18.15], [-12.22, 4.92, 19.12], [-14.1, 2.21, 20.14], [-14.1, 4.92, 21.11], [-12.22, 3.72, 22.72], [-12.22, 0.66, 22.77], [-14.1, 2.29, 25.95], [-14.1, 4.64, 26.01], [-12.22, 3.45, 27.61], [-12.24, 0.73, 28.63], [-14.12, 3.45, 29.66], [-14.01, 0.82, 30.64], [-13.08, 4.64, 32.51], [-11.86, 1.97, 32.25], [-1.0, 4.75, 50.57], [-1.0, 1.11, 48.33], [-2.51, 0.2, 47.24], [-1.0, 4.72, 45.96], [-1.0, 1.11, 44.67], [-2.51, 0.2, 43.59], [-1.0, 4.71, 41.31], [-2.51, 0.2, 39.02], [-1.0, 1.12, 37.96], [-1.01, 4.73, 36.68], [-2.5, 0.25, 35.37], [-1.01, 1.12, 34.32], [-4.01, 4.75, 50.57], [-4.01, 1.11, 48.33], [-5.52, 0.2, 47.24], [-4.01, 4.72, 45.96], [-4.01, 1.11, 44.67], [-5.51, 0.2, 43.59], [-4.01, 4.71, 41.31], [-5.52, 0.2, 39.02], [-4.01, 1.12, 37.96], [-4.01, 4.75, 36.67], [-5.52, 0.24, 35.37], [-4.01, 1.16, 34.24], [-2.5, 2.04, 50.57], [-2.51, 3.82, 48.33], [-4.01, 2.91, 47.24], [-2.51, 2.01, 45.96], [-2.51, 3.82, 44.67], [-4.01, 2.91, 43.59], [-2.51, 2.0, 41.31], [-4.01, 2.91, 39.02], [-2.51, 3.83, 37.96], [-2.51, 2.04, 36.67], [-4.01, 2.96, 35.36], [-2.5, 3.89, 34.29], [-7.02, 4.75, 50.57], [-7.02, 1.11, 48.33], [-8.52, 0.2, 47.24], [-7.02, 4.72, 45.96], [-7.02, 1.11, 44.67], [-8.52, 0.2, 43.59], [-7.02, 4.71, 41.31], [-8.52, 0.2, 39.02], [-7.02, 1.11, 37.95], [-7.02, 4.72, 36.66], [-8.52, 0.18, 35.35], [-7.01, 1.16, 34.3], [-5.51, 2.04, 50.57], [-5.52, 3.82, 48.33], [-7.02, 2.91, 47.24], [-5.52, 2.01, 45.96], [-5.51, 3.82, 44.67], [-7.02, 2.91, 43.59], [-5.51, 2.0, 41.31], [-7.02, 2.91, 39.02], [-5.51, 3.82, 37.95], [-5.51, 2.02, 36.67], [-7.0, 2.91, 35.39], [-5.5, 3.86, 34.33], [-10.02, 4.75, 50.57], [-10.03, 1.11, 48.33], [-11.53, 0.2, 47.24], [-10.03, 4.72, 45.96], [-10.03, 1.11, 44.67], [-11.53, 0.2, 43.59], [-10.03, 4.71, 41.31], [-11.53, 0.2, 39.02], [-10.03, 1.1, 37.95], [-10.03, 4.71, 36.65], [-11.53, 0.19, 35.35], [-10.01, 1.07, 34.22], [-8.52, 2.04, 50.57], [-8.52, 3.82, 48.33], [-10.03, 2.91, 47.24], [-8.53, 2.01, 45.96], [-8.52, 3.82, 44.67], [-10.03, 2.91, 43.59], [-8.52, 2.0, 41.31], [-10.03, 2.91, 39.02], [-8.52, 3.81, 37.95], [-8.53, 1.99, 36.67], [-10.01, 2.89, 35.35], [-8.52, 3.76, 34.31], [-13.03, 4.75, 50.57], [-13.04, 1.11, 48.33], [-14.54, 0.2, 47.24], [-13.04, 4.72, 45.96], [-13.04, 1.11, 44.67], [-14.54, 0.2, 43.59], [-13.04, 4.71, 41.31], [-14.54, 0.2, 39.02], [-13.03, 1.11, 37.95], [-13.03, 4.7, 36.67], [-14.54, 0.2, 35.4], [-13.02, 1.07, 34.32], [-11.53, 2.04, 50.57], [-11.53, 3.82, 48.33], [-13.04, 2.91, 47.24], [-11.53, 2.01, 45.96], [-11.53, 3.82, 44.67], [-13.04, 2.91, 43.59], [-11.53, 2.0, 41.31], [-13.04, 2.91, 39.02], [-11.53, 3.81, 37.95], [-11.52, 2.0, 36.65], [-13.05, 2.9, 35.36], [-11.54, 3.78, 34.26], [-14.54, 2.04, 50.57], [-14.54, 3.82, 48.33], [-1.0, 2.91, 47.24], [-14.54, 2.01, 45.96], [-14.54, 3.82, 44.67], [-1.0, 2.91, 43.59], [-14.54, 2.0, 41.31], [-1.0, 2.91, 39.02], [-14.54, 3.82, 37.96], [-14.54, 2.02, 36.66], [-1.02, 2.94, 35.38], [-14.57, 3.89, 34.33]], "relaxed_positions_A": [[-10.34, 5.23, 7.03], [-10.35, 2.16, 7.06], [-8.47, 0.98, 8.68], [-8.46, 3.69, 9.67], [-10.34, 0.98, 10.66], [-10.34, 3.69, 11.65], [-8.46, 2.49, 13.25], [-8.46, 4.84, 13.31], [-10.34, 1.06, 16.49], [-10.34, 3.41, 16.55], [-8.46, 2.21, 18.15], [-8.46, 4.92, 19.12], [-10.34, 2.21, 20.14], [-10.34, 4.92, 21.11], [-8.46, 3.72, 22.72], [-8.46, 0.66, 22.77], [-10.34, 2.29, 25.95], [-10.34, 4.64, 26.01], [-8.46, 3.45, 27.61], [-8.35, 0.74, 28.59], [-10.35, 3.46, 29.56], [-10.25, 0.77, 30.43], [-9.85, 4.63, 32.46], [-8.44, 1.92, 32.21], [-6.58, 5.23, 7.03], [-6.59, 2.16, 7.06], [-4.7, 0.98, 8.68], [-4.7, 3.69, 9.67], [-6.58, 0.98, 10.66], [-6.58, 3.69, 11.65], [-4.7, 2.49, 13.25], [-4.7, 4.84, 13.31], [-6.58, 1.06, 16.49], [-6.58, 3.41, 16.55], [-4.7, 2.21, 18.15], [-4.7, 4.92, 19.12], [-6.58, 2.21, 20.14], [-6.58, 4.92, 21.11], [-4.7, 3.72, 22.72], [-4.7, 0.66, 22.77], [-6.58, 2.29, 25.95], [-6.58, 4.64, 26.01], [-4.7, 3.45, 27.61], [-4.77, 0.74, 28.61], [-6.61, 3.41, 29.66], [-6.56, 0.56, 30.7], [-4.32, 4.87, 32.25], [-5.48, 2.18, 32.49], [-2.82, 5.23, 7.03], [-2.83, 2.16, 7.06], [-0.94, 0.98, 8.68], [-0.94, 3.69, 9.67], [-2.82, 0.98, 10.66], [-2.82, 3.69, 11.65], [-0.94, 2.49, 13.25], [-0.94, 4.84, 13.31], [-2.82, 1.06, 16.49], [-2.82, 3.41, 16.55], [-0.94, 2.21, 18.15], [-0.94, 4.92, 19.12], [-2.82, 2.21, 20.14], [-2.82, 4.92, 21.11], [-0.94, 3.72, 22.72], [-0.94, 0.66, 22.77], [-2.82, 2.29, 25.95], [-2.82, 4.64, 26.01], [-0.94, 3.45, 27.61], [-0.87, 0.75, 28.66], [-2.85, 3.42, 29.56], [-2.86, 0.7, 30.45], [-0.9, 4.96, 32.18], [-2.25, 2.23, 32.48], [-14.1, 5.23, 7.03], [-14.11, 2.16, 7.06], [-12.23, 0.98, 8.68], [-12.22, 3.69, 9.67], [-14.11, 0.98, 10.66], [-14.1, 3.69, 11.65], [-12.22, 2.49, 13.25], [-12.22, 4.84, 13.31], [-14.1, 1.06, 16.49], [-14.1, 3.41, 16.55], [-12.22, 2.21, 18.15], [-12.22, 4.92, 19.12], [-14.1, 2.21, 20.14], [-14.1, 4.92, 21.11], [-12.22, 3.72, 22.72], [-12.22, 0.66, 22.77], [-14.1, 2.29, 25.95], [-14.1, 4.64, 26.01], [-12.22, 3.45, 27.61], [-12.24, 0.72, 28.61], [-14.12, 3.46, 29.66], [-14.0, 0.86, 30.69], [-13.05, 4.63, 32.51], [-11.85, 1.97, 32.21], [-0.98, 4.76, 50.54], [-0.98, 1.12, 48.3], [-2.48, 0.21, 47.22], [-0.98, 4.73, 45.93], [-0.98, 1.12, 44.65], [-2.48, 0.21, 43.57], [-0.98, 4.71, 41.28], [-2.48, 0.21, 39.0], [-0.98, 1.12, 37.93], [-0.98, 4.73, 36.65], [-2.47, 0.25, 35.34], [-0.98, 1.13, 34.29], [-3.98, 4.76, 50.54], [-3.99, 1.12, 48.3], [-5.49, 0.21, 47.22], [-3.99, 4.73, 45.93], [-3.99, 1.12, 44.65], [-5.49, 0.21, 43.57], [-3.99, 4.71, 41.28], [-5.49, 0.21, 39.0], [-3.99, 1.12, 37.92], [-3.99, 4.75, 36.64], [-5.49, 0.24, 35.36], [-4.0, 1.15, 34.24], [-2.48, 2.05, 50.54], [-2.48, 3.83, 48.3], [-3.99, 2.92, 47.22], [-2.48, 2.02, 45.93], [-2.48, 3.82, 44.65], [-3.99, 2.91, 43.57], [-2.48, 2.0, 41.28], [-3.99, 2.92, 39.0], [-2.49, 3.83, 37.93], [-2.49, 2.03, 36.64], [-3.99, 2.96, 35.34], [-2.47, 3.87, 34.28], [-6.99, 4.76, 50.54], [-7.0, 1.12, 48.3], [-8.5, 0.21, 47.22], [-7.0, 4.73, 45.93], [-7.0, 1.12, 44.65], [-8.5, 0.21, 43.57], [-7.0, 4.71, 41.28], [-8.5, 0.21, 39.0], [-7.0, 1.12, 37.93], [-7.0, 4.73, 36.63], [-8.51, 0.19, 35.33], [-6.99, 1.15, 34.27], [-5.49, 2.05, 50.54], [-5.49, 3.83, 48.3], [-7.0, 2.92, 47.22], [-5.49, 2.02, 45.93], [-5.49, 3.82, 44.65], [-7.0, 2.91, 43.57], [-5.49, 2.0, 41.28], [-7.0, 2.92, 39.0], [-5.49, 3.83, 37.93], [-5.48, 2.02, 36.64], [-6.98, 2.9, 35.36], [-5.49, 3.85, 34.29], [-10.0, 4.76, 50.54], [-10.01, 1.12, 48.3], [-11.51, 0.21, 47.22], [-10.01, 4.73, 45.93], [-10.01, 1.12, 44.65], [-11.51, 0.21, 43.57], [-10.01, 4.71, 41.28], [-11.51, 0.21, 39.0], [-10.01, 1.11, 37.92], [-10.0, 4.72, 36.63], [-11.51, 0.2, 35.34], [-9.98, 1.06, 34.21], [-8.5, 2.05, 50.54], [-8.5, 3.83, 48.3], [-10.01, 2.92, 47.22], [-8.5, 2.02, 45.93], [-8.5, 3.82, 44.65], [-10.01, 2.91, 43.57], [-8.5, 2.0, 41.28], [-10.01, 2.92, 39.0], [-8.5, 3.82, 37.92], [-8.5, 2.0, 36.63], [-9.98, 2.9, 35.32], [-8.49, 3.8, 34.28], [-13.01, 4.76, 50.54], [-13.02, 1.12, 48.3], [-14.52, 0.21, 47.22], [-13.02, 4.73, 45.93], [-13.01, 1.12, 44.65], [-14.52, 0.21, 43.57], [-13.01, 4.71, 41.28], [-14.52, 0.21, 39.0], [-13.01, 1.12, 37.92], [-13.01, 4.71, 36.64], [-14.52, 0.18, 35.36], [-13.01, 1.08, 34.28], [-11.51, 2.05, 50.54], [-11.51, 3.83, 48.3], [-13.01, 2.92, 47.22], [-11.51, 2.02, 45.93], [-11.51, 3.82, 44.65], [-13.01, 2.91, 43.57], [-11.51, 2.0, 41.28], [-13.01, 2.92, 39.0], [-11.51, 3.82, 37.92], [-11.51, 2.0, 36.62], [-13.03, 2.91, 35.35], [-11.52, 3.79, 34.26], [-14.51, 2.05, 50.54], [-14.52, 3.83, 48.3], [-0.98, 2.92, 47.22], [-14.52, 2.02, 45.93], [-14.52, 3.82, 44.65], [-0.98, 2.91, 43.57], [-14.52, 2.0, 41.28], [-0.98, 2.92, 39.0], [-14.52, 3.82, 37.93], [-14.52, 2.02, 36.63], [-1.0, 2.93, 35.37], [-14.53, 3.85, 34.3]], "largest_force_eV_per_A": 0.033}, "notes_on_the_results": {"warnings": ["The Fermi level has reached r²SCAN's own conduction band, whose carriers hold it back, so the barriers are less sure. The edges are read just behind the relaxed atoms.", "A negative barrier's size isn't reliable, since the edges were corrected after the charge had settled, and the k-mesh misses the band's extremum. It means that there is little or no barrier, and that the other is about the gap.", "The joined cell has rearranged, moving an atom of Se in ZrSe₃ by 1.5 Å, and another search could end elsewhere."]}, "run_times": ["structure search with the learned potential PET-MAD and D3 (216 atoms): 275 s on 16 vCPUs (AMD EPYC).", "r²SCAN+rVV10 potentials and edges of a bulk crystal in our DFT code (8 atoms): 10 s on 16 vCPUs (AMD EPYC).", "HSE06 band edges of a bulk crystal in our DFT code (8 atoms): 9 s on 16 vCPUs (AMD EPYC).", "r²SCAN+rVV10 relaxation of a slab in our DFT code, 3 runs (96 to 216 atoms): 202 to 5,101 s each on 16 vCPUs (AMD EPYC, Intel Xeon).", "r²SCAN+rVV10 single point of a slab in our DFT code (216 atoms): 681 s on 60 vCPUs (Intel Xeon).", "r²SCAN+rVV10 single point of a slab in our DFT code, 2 runs (96 to 120 atoms): 149 to 180 s each on 16 vCPUs (Intel Xeon)."]}